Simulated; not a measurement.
{"formula": "Na4MgGe2S6", "space_group": "C2", "property": "orbital make-up of the electronic states", "method": {"name": "r²SCAN, with Löwdin's projections of the states", "program": "our DFT code", "known_error": "In our tests on 61 crystals, our DFT code and VASP agreed within 0.05 eV on a centre and 1 point on a share nine times in ten, but another choice of orbitals often changes a share by 10 to 60% of itself, and typically moves a centre by 0.1 eV, or by 0.3 for an early metal's d and 0.7 for a metal's p."}, "notes": ["Our DFT code projects the states on free atoms' orbitals, made orthogonal by Löwdin's method, and our own script averages over energy, so counts and shares are approximate.", "A shell's centre is the mean energy of the middle 80% of its filled states, over all its element's atoms, and its marks are the means around their 10% and 90% points. Its count includes its share of the bonds, so a formally empty shell has one too.", "Energies are from the valence-band top, and states are counted down to −17 eV. A shell may have gaps between its marks, so its centre is a mean and needn't be a level. Weight in a distant band can pull a mark far out, and the centre too.", "The shares of the highest filled and the lowest empty state are means over any states that are degenerate with them. Those within 0.3 eV can differ, since a flatter band nearby can outweigh that state.", "The rest of the states lies in shells that aren't named, such as most elements' outer s, or in no orbital, as between the atoms. Most metals' empty p shells aren't projected on, so their neighbours' counts and shares take in part of that weight.", "The remaining notes are on the crystal's structure and ground state.", "The gap in r²SCAN is typically 20 to 30% too narrow, by our tests."], "values": {"filled_shells": {"Ge 4s": {"electrons_per_atom": 1.2, "centre_eV": -9.35, "lower_mark_eV": -13.5, "upper_mark_eV": -5.0}, "Ge 4p": {"electrons_per_atom": 2.3, "centre_eV": null, "lower_mark_eV": null, "upper_mark_eV": -1.6}, "S 3p": {"electrons_per_atom": 5.0, "centre_eV": -1.87, "lower_mark_eV": -4.2, "upper_mark_eV": -0.6}}, "shares_within_0.3_eV_of_the_valence_band_top_percent": {"S 3p": 81, "Ge 4p": 11, "Ge 4s": 4, "the rest": 5}, "shares_within_0.3_eV_of_the_conduction_band_bottom_percent": {"S 3p": 43, "Ge 4s": 34, "Ge 4p": 2, "the rest": 21}, "shares_of_the_highest_filled_state_percent": {"S 3p": 79, "Ge 4p": 12, "Ge 4s": 4, "the rest": 4}, "shares_of_the_lowest_empty_state_percent": {"S 3p": 43, "Ge 4s": 34, "Ge 4p": 2, "the rest": 21}}, "structure": {"cell": {"a": 7.443, "b": 11.422, "c": 6.795, "beta": 106.76}, "sites": [["Na", "2a", 0, 0, 0], ["Na", "2a", 0, 0.3159, 0], ["Na", "2a", 0, 0.675, 0], ["Na", "2b", 0, 0.8491, 0.5], ["Mg", "2b", 0, 0.4843, 0.5], ["Ge", "4c", 0.1674, 0.162, 0.5556], ["S", "4c", 0.2224, 0.5059, 0.2551], ["S", "4c", 0.2276, 0.6522, 0.7173], ["S", "4c", 0.2345, 0.3296, 0.7324]], "relaxed_in": "r²SCAN", "starting_structure": "a guess, made by putting other elements into another crystal's structure, and relaxing or resizing it with learned potentials"}, "ground_state": {"method": "r²SCAN", "program": "our DFT code", "energy_above_hull_meV_per_atom": 0, "magnetic_order": "none"}, "notes_on_the_results": {"notes": ["Part of Ge 4p lies far down, among the s bands, which pull its lower mark down to −12.0 eV, and can pull its centre too, which comes out at −5.39 eV, so neither is given as a value."]}, "run_times": {"this_property": ["Our DFT code, r²SCAN single point with density of states (13 atoms, 4×4×4 k-mesh, 9×9×9 k-mesh for the density of states): 71 s on 16 vCPUs (Intel Xeon)."]}}